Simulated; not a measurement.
{"property": "how strain changes a point defect's energies", "host": "monoclinic HfO2", "formula": "HfO2", "defect": "La on a site of Hf paired with Ta on a site of Hf", "symbol": "La_Hf–Ta_Hf", "method": "Plane-wave PAW DFT, in a supercell of 144 sites with one k-point away from Γ, Gaussian smearing of 0.01 eV and no symmetry, at 0 K and without vibrations, dispersion or spin–orbit coupling. Each charge starts from its own lowest site, structure and spin, which a search of many sites, rebonded shapes and random moves had found in r²SCAN and HSE06, without strain and with an older build. HSE06 relaxed the atoms to 0.005 eV/Å without strain, and to 0.01 at each strain of the series. DD-r²SCAN and r²SCAN each moved the atoms again, without strain. Each method has its own lattice and elastic constants, and its cutoff's middle is 510 eV in HSE06, 570 eV in DD-r²SCAN and 570 eV in r²SCAN. DD-r²SCAN is a dielectric-dependent global hybrid on r²SCAN, whose 22.0% of exact exchange is the inverse of r²SCAN's optical permittivity. Each relaxed cell was searched for lower electronic states, with an open shell's net spin held. A strained one starts from the unstrained structure and magnetic order, so another form may come lower under strain. Dipoles come from the stress less the perfect supercell's, averaged over the defect's own symmetry. Charged formation energies have Kumagai and Oba's correction, with r²SCAN's static permittivity and its slope in the strain. Their dipoles take the band edge's own slope, in place of the program's estimated offset.", "known_error": "Against measurements, and as a share of their mean size, HSE06 missed the volumes of 12 dopants in Si, Ge, GaAs and diamond by 20% on average, the pressure shifts of 16 levels in Si, Ge, GaAs and InP by 19%, and the traceless dipoles of 6 defects in Si and diamond by 26%, with every clear sign right. Most of those levels' shifts are largely the band's own. No other host was checked, and so no oxide or nitride.", "definitions": "Strain and stress are positive in tension. The conventional cell's a lies along x and its b in the plane of x and y, and tensors are listed as xx, yy, zz, yz, xz and xy. The elastic dipole is minus the formation energy's slope in the strain, with the atoms' chemical potentials fixed. The relaxation volume is that energy's slope in the pressure, where 1 Å³ is 6.24 meV/GPa. It's the crystal's change of volume at a fixed number of sites. An atom's listed neighbours are only its nearest, and may leave out bonds that are over about a tenth longer. A charged defect's values depend on where its electrons go, and have the Fermi level tied to the valence band's top unless they name the conduction band. Where a strain splits either edge, dipoles and slopes take its mean, while the series takes the highest valence state and the lowest conduction one. Under biaxial strain the crystal is a film on the named plane with a free face, and under uniaxial stress a bar along the named direction with free sides, both by linear elasticity. The values hold only for the printed form and its copies under the host's symmetry. Any form on an unlike site or along an unlike bond wasn't strained, though it can lie close in energy and have slopes of the other sign.", "notes": ["By the search it can also take the charge -2 and +2, at which it wasn't strained.", "All the methods share a supercell and k-point that needn't have the host's symmetry. Where an unpaired electron has nearly equal orbitals to choose from, that can pick one or turn the dipole."], "host_crystal": {"space_group": "P2_1/c", "a_b_c_Å": {"HSE06": [5.127, 5.174, 5.302], "DD-r²SCAN": [5.102, 5.164, 5.274], "r²SCAN": [5.113, 5.182, 5.295]}, "β_in_HSE06_degrees": 99.6, "volume_per_atom_Å3": {"HSE06": 11.56, "DD-r²SCAN": 11.42, "r²SCAN": 11.53}, "bulk_modulus_GPa": {"HSE06": 209, "DD-r²SCAN": 202, "r²SCAN": 195}, "elastic_constants_in_HSE06_GPa": {"C11": 358, "C12": 180, "C13": 107, "C15": 45, "C22": 421, "C23": 174, "C25": -9, "C33": 305, "C35": 2, "C44": 97, "C46": -11, "C55": 101, "C66": 141}, "band_gap_eV": {"HSE06": 5.72, "DD-r²SCAN": 6.59, "r²SCAN": 4.59}, "gap_under_pressure_meV_per_GPa": {"HSE06": 0.4, "DD-r²SCAN": 7.8, "r²SCAN": 5.4}, "dipole_to_add_per_unit_charge_for_the_conduction_band_in_HSE06_eV": [0.9, 1.7, -2.1, 0.0, -2.7, 0.0]}, "states": [{"charge": 1, "net_spin_μB": 1, "structure_in_HSE06": {"point_group_within_0.04_Å": "1", "in_words": "One La has 7 O at 2.29 to 2.42 Å, and lies 0.18 Å from a site of Hf, which in the perfect crystal has 7 neighbours at a mean 2.15 Å. One Ta has 7 O at 1.89 to 2.22 Å, and lies on a site of Hf, which in the perfect crystal has 7 neighbours at a mean 2.15 Å. The host's other largest moves are O by 0.52 Å. The largest moments, in μB, are 0.45 on O and 0.44 on O.", "nearest_atoms_Å": ["La -1.41 -1.39 0.20", "Ta 1.40 1.39 -0.20", "O -0.19 0.41 -0.50", "O 0.25 2.80 0.48", "O 2.02 -0.02 1.17", "O 2.92 2.42 -1.12", "O 0.70 2.00 -2.07", "O 2.49 2.39 1.43", "O 2.43 -0.18 -1.39", "O -2.31 -2.88 -1.31", "O 0.69 -2.37 0.65", "O -0.71 -0.59 2.30", "O -2.73 -2.94 1.49", "O -2.65 -0.17 -1.49", "O -3.15 -0.11 1.29", "O 2.56 -2.72 1.52"]}, "Bader_charges_and_volumes_in_HSE06": "La +2.21 e and 16.5 Å³; Ta +3.09 e and 9.0 Å³; the perfect host's Hf +2.77 e and 9.8 Å³; the perfect host's O -1.39 e and 12.5 Å³", "elastic_dipole_eV": {"HSE06": [10.5, 19.5, 17.4, 0.6, 2.4, 5.9], "DD-r²SCAN": [9.9, 20.5, 14.9, 0.7, 3.2, 5.8], "r²SCAN": [10.2, 19.8, 15.0, 0.5, 3.0, 5.7]}, "relaxation_volume_Å3": {"HSE06": 11.1, "DD-r²SCAN": 9.8, "r²SCAN": 10.4}, "relaxation_volume_with_the_Fermi_level_at_the_conduction_band_Å3": {"HSE06": 11.2, "DD-r²SCAN": 11.0, "r²SCAN": 11.2}, "slopes_of_the_formation_energy": {"meV_per_%_of_biaxial_strain": {"(0 0 1)": {"HSE06": -133, "DD-r²SCAN": -153, "r²SCAN": -149}}, "meV_per_%_of_strain_under_uniaxial_stress": {"[1 0 0]": {"HSE06": 3, "DD-r²SCAN": 10, "r²SCAN": 4}}}}, {"charge": 0, "net_spin_μB": 0, "structure_in_HSE06": {"point_group_within_0.1_Å": "1", "in_words": "One La has 7 O at 2.24 to 2.44 Å, and lies on a site of Hf, which in the perfect crystal has 7 neighbours at a mean 2.15 Å. One Ta has 7 O at 1.92 to 2.24 Å, and lies on a site of Hf, which in the perfect crystal has 7 neighbours at a mean 2.15 Å. The host's other largest moves are O by 0.32 Å.", "nearest_atoms_Å": ["La -1.22 0.19 -1.16", "Ta 1.21 -0.18 1.15", "O -0.36 0.92 1.00", "O 0.03 -1.61 1.79", "O 0.72 -0.84 -0.63", "O 1.86 1.27 2.48", "O 2.28 -1.17 2.71", "O 2.87 -1.23 0.23", "O 2.26 1.37 -0.08", "O -0.07 1.98 -1.85", "O -2.07 -1.34 -2.65", "O -2.90 1.46 0.00", "O -2.50 -1.39 0.17", "O -2.48 1.40 -2.85"]}, "Bader_charges_and_volumes_in_HSE06": "La +2.19 e and 16.2 Å³; Ta +3.09 e and 8.9 Å³", "elastic_dipole_eV": {"HSE06": [15.7, 15.0, 12.2, -1.2, 3.8, 2.6], "DD-r²SCAN": [16.1, 16.1, 11.5, -1.2, 4.6, 2.7], "r²SCAN": [15.9, 15.8, 11.4, -1.2, 4.4, 2.5]}, "relaxation_volume_Å3": {"HSE06": 10.2, "DD-r²SCAN": 9.9, "r²SCAN": 10.3}, "slopes_of_the_formation_energy": {"meV_per_%_of_biaxial_strain": {"(0 0 1)": {"HSE06": -181, "DD-r²SCAN": -199, "r²SCAN": -195}}, "meV_per_%_of_strain_under_uniaxial_stress": {"[1 0 0]": {"HSE06": -65, "DD-r²SCAN": -65, "r²SCAN": -65}}}}, {"charge": -1, "net_spin_μB": 1, "structure_in_HSE06": {"point_group_within_0.04_Å": "1", "in_words": "One La has 7 O at 2.25 to 2.45 Å, and lies on a site of Hf, which in the perfect crystal has 7 neighbours at a mean 2.15 Å. One Ta has 7 O at 1.98 to 2.25 Å, and lies on a site of Hf, which in the perfect crystal has 7 neighbours at a mean 2.15 Å. The host's other largest moves are O by 0.35 Å. The largest moments, in μB, are 0.68 on Ta.", "nearest_atoms_Å": ["La -1.24 0.18 -1.12", "Ta 1.23 -0.18 1.12", "O 0.76 -0.78 -0.71", "O -0.44 0.96 1.00", "O -0.01 -1.65 1.81", "O 1.81 1.31 2.53", "O 2.28 -1.19 2.73", "O 2.27 1.40 -0.09", "O -0.08 1.97 -1.86", "O 2.92 -1.29 0.14", "O -2.09 -1.34 -2.65", "O -2.52 -1.40 0.17", "O -2.96 1.46 -0.01", "O -2.49 1.39 -2.84"]}, "Bader_charges_and_volumes_in_HSE06": "La +2.18 e and 16.3 Å³; Ta +2.67 e and 10.4 Å³", "elastic_dipole_eV": {"HSE06": [20.0, 16.5, 12.0, -0.8, 1.6, 2.1], "DD-r²SCAN": [21.3, 17.7, 12.7, -1.0, 2.2, 2.3], "r²SCAN": [20.4, 16.8, 12.2, -0.9, 2.0, 2.1]}, "relaxation_volume_Å3": {"HSE06": 11.9, "DD-r²SCAN": 12.7, "r²SCAN": 12.7}, "relaxation_volume_with_the_Fermi_level_at_the_conduction_band_Å3": {"HSE06": 11.9, "DD-r²SCAN": 11.5, "r²SCAN": 11.8}, "slopes_of_the_formation_energy": {"meV_per_%_of_biaxial_strain": {"(0 0 1)": {"HSE06": -249, "DD-r²SCAN": -262, "r²SCAN": -250}}, "meV_per_%_of_strain_under_uniaxial_stress": {"[1 0 0]": {"HSE06": -114, "DD-r²SCAN": -121, "r²SCAN": -116}}}}], "levels": [{"transition": "(+1/0)", "notes": ["These charges' lowest forms are different centres, on unlike sites, along unlike axes or with their parts exchanged. So this level and its shifts hold only if the defect can move from one to the other."], "above_the_valence_band_eV": {"HSE06": 0.6, "DD-r²SCAN": 1.04, "r²SCAN": 0.02}, "growth_of_its_distance_from_the_valence_band_meV_per_GPa": {"HSE06": -6, "DD-r²SCAN": 1, "r²SCAN": 0}, "growth_of_its_distance_from_the_conduction_band_meV_per_GPa": {"HSE06": 6, "DD-r²SCAN": 7, "r²SCAN": 6}}, {"transition": "(0/-1)", "above_the_valence_band_eV": {"HSE06": 4.77, "DD-r²SCAN": 5.2, "r²SCAN": 4.03}, "growth_of_its_distance_from_the_valence_band_meV_per_GPa": {"HSE06": 11, "DD-r²SCAN": 18, "r²SCAN": 15}, "growth_of_its_distance_from_the_conduction_band_meV_per_GPa": {"HSE06": -10, "DD-r²SCAN": -10, "r²SCAN": -9}}], "agreement_of_the_methods": "Each of the defect's volumes and slopes has 3 methods. Of the 15 that aren't close to zero, they differ on the sign of 1 (the shift of (+1/0) from the valence band), and their range is a median 9% of the largest size. They differ on the order of the charges' volumes.", "series_in_HSE06": {"hydrostatic_pressure": {"volume_change_%": [-1.5, 0.0, 1.5], "pressure_GPa": [3.05, 0.0, -3.16], "band_gap_eV": [5.732, 5.718, 5.723], "charge_+1": {"change_in_formation_energy_meV": [191, 0, -240], "the_same_at_the_conduction_band_meV": [205, 0, -235], "mean_distance_from_La_to_its_7_nearest_O_Å": [2.352, 2.366, 2.383], "mean_distance_from_Ta_to_its_5_nearest_O_Å": [2.008, 2.008, 2.007]}, "charge_0": {"change_in_formation_energy_meV": [188, 0, -207], "mean_distance_from_La_to_its_7_nearest_O_Å": [2.346, 2.356, 2.368], "mean_distance_from_Ta_to_its_5_nearest_O_Å": [2.004, 2.009, 2.015]}, "charge_-1": {"change_in_formation_energy_meV": [233, 0, -234], "mean_distance_from_La_to_its_7_nearest_O_Å": [2.348, 2.357, 2.368], "mean_distance_from_Ta_to_its_5_nearest_O_Å": [2.062, 2.07, 2.079]}, "(+1/0)_between_different_centres_above_the_valence_band_eV": [0.601, 0.604, 0.636], "(0/-1)_above_the_valence_band_eV": [4.81, 4.765, 4.739]}, "biaxial_strain_on_(0 0 1)": {"strain_%": [-2.0, -1.0, 0.0, 1.0, 2.0], "stress_GPa": [-8.91, -4.41, 0.0, 4.24, 8.28], "volume_change_per_unit_strain": 1.08, "band_gap_eV": [5.882, 5.782, 5.718, 5.67, 5.63], "rise_of_the_valence_top_beyond_its_mean_slope_meV": [-37, -8, 0, -7, -28], "charge_+1": {"change_in_formation_energy_meV": [208, 121, 0, -142, -299], "the_same_at_the_conduction_band_meV": [372, 185, 0, -190, -387], "mean_distance_from_La_to_its_7_nearest_O_Å": [2.351, 2.358, 2.366, 2.375, 2.385], "mean_distance_from_Ta_to_its_5_nearest_O_Å": [1.991, 2.0, 2.008, 2.014, 2.019]}, "charge_0": {"change_in_formation_energy_meV": [318, 174, 0, -185, -377], "mean_distance_from_La_to_its_7_nearest_O_Å": [2.343, 2.349, 2.356, 2.365, 2.374], "mean_distance_from_Ta_to_its_5_nearest_O_Å": [2.005, 2.007, 2.009, 2.012, 2.014]}, "charge_-1": {"change_in_formation_energy_meV": [499, 253, 0, -245, -480], "mean_distance_from_La_to_its_7_nearest_O_Å": [2.342, 2.348, 2.357, 2.366, 2.376], "mean_distance_from_Ta_to_its_5_nearest_O_Å": [2.062, 2.064, 2.07, 2.075, 2.08]}, "(+1/0)_between_different_centres_above_the_valence_band_eV": [0.714, 0.656, 0.604, 0.56, 0.525], "(0/-1)_above_the_valence_band_eV": [4.946, 4.844, 4.765, 4.706, 4.662]}, "uniaxial_stress_along_[1 0 0]": {"strain_%": [-1.0, 0.0, 1.0], "stress_GPa": [-2.48, 0.0, 2.59], "volume_change_per_unit_strain": 0.49, "band_gap_eV": [5.737, 5.718, 5.7], "charge_+1": {"change_in_formation_energy_meV": [-9, 0, -3], "the_same_at_the_conduction_band_meV": [10, 0, -22], "mean_distance_from_La_to_its_7_nearest_O_Å": [2.361, 2.366, 2.371], "mean_distance_from_Ta_to_its_5_nearest_O_Å": [2.008, 2.008, 2.008]}, "charge_0": {"change_in_formation_energy_meV": [61, 0, -70], "mean_distance_from_La_to_its_7_nearest_O_Å": [2.354, 2.356, 2.359], "mean_distance_from_Ta_to_its_5_nearest_O_Å": [2.009, 2.009, 2.01]}, "charge_-1": {"change_in_formation_energy_meV": [111, 0, -118], "mean_distance_from_La_to_its_7_nearest_O_Å": [2.355, 2.357, 2.36], "mean_distance_from_Ta_to_its_5_nearest_O_Å": [2.069, 2.07, 2.071]}, "(+1/0)_between_different_centres_above_the_valence_band_eV": [0.674, 0.604, 0.537], "(0/-1)_above_the_valence_band_eV": [4.815, 4.765, 4.717]}}, "run_times": ["HSE06 relaxation and search for lower states of the perfect supercell, in the DFT code (144 atoms): 42 s on one H200.", "HSE06 relaxation and search for lower states, in the DFT code, 3 runs (144 atoms): 43 to 56 s each on one H100.", "HSE06 relaxations and searches for lower states under strain of the perfect supercell, in the DFT code, 2 runs (144 atoms): 76 to 92 s each on one H200.", "HSE06 relaxations and searches for lower states under strain of the perfect supercell, in the DFT code (144 atoms): 138 s on one H100.", "HSE06 relaxations and searches for lower states under strain, in the DFT code, 3 runs (144 atoms): 272 to 401 s each on one H100.", "DD-r²SCAN relaxation and search for lower states of the perfect supercell, in the DFT code (144 atoms): 56 s on one H200.", "DD-r²SCAN relaxation and search for lower states, in the DFT code, 3 runs (144 atoms): 67 to 83 s each on one H100.", "r²SCAN relaxation and search for lower states of the perfect supercell, in the DFT code (144 atoms): 178 s on 16 vCPUs (AMD EPYC).", "r²SCAN relaxation and search for lower states, in the DFT code, 3 runs (144 atoms): 210 to 394 s each on 16 vCPUs (Intel Xeon 6975P-C)."]}